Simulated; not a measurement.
{"material": "amorphous Si₈₅Ti₁₀Sc₅ oxide", "family": "silicate, aluminate and oxynitride glasses", "design": {"Al": 0, "Mg": 0, "Sr": 0, "La": 0, "Y": 0, "Sc": 5, "Ta": 0, "Ti": 10, "nitrogen": 0}, "nominal_atomic_percent": {"Si": 28.57, "Ti": 3.36, "Sc": 1.68, "O": 66.39}, "method": "One small cell of this glass, which a learned potential quenched from the melt. r²SCAN in the DFT code relaxed the atoms without spin, in a cell whose volume the potential had set, and HSE06 was run on the result. A gap lies between a cell's highest filled and lowest empty levels at Γ, so tail and defect states count. The formation energy is from the elements' crystals and O₂ and N₂ molecules, with no correction. The quench is many orders of magnitude faster than any real melt's, and the glass has no hydrogen or pores, so a deposited film may be denser or lighter. This composition may crystallise or unmix when it is really melted.", "check_against_measurements": "None of these values has been checked against measurements.", "atoms_in_the_cell": {"O": 53, "Sc": 2, "Si": 23, "Ti": 2}, "shows_crystalline_order": false, "formation_energy_ev_per_atom": -2.975, "r2scan_gap_ev": 3.257, "hse06_gap_ev": 4.56, "relaxation": {"converged": true, "steps": 7, "energy_change_ev": -0.115, "largest_force_left_ev_per_angstrom": 0.049}, "structure_from_the_learned_potential": {"cubic_cell_side_angstrom": 10.71, "positions_angstrom": {"O": [[1.648, 1.364, 10.241], [8.109, 2.546, 10.237], [0.939, 9.151, 2.335], [6.415, 6.216, 9.766], [7.643, 3.118, 7.544], [2.804, 0.074, 2.049], [0.315, 5.942, 8.143], [4.798, 0.793, 0.326], [5.956, 3.825, 3.15], [9.739, 6.733, 1.788], [2.684, 5.439, 7.078], [1.485, 9.012, 10.401], [6.782, 7.459, 5.685], [7.767, 0.165, 0.642], [10.185, 1.422, 5.906], [3.719, 5.307, 2.625], [7.67, 2.024, 2.187], [2.156, 9.938, 4.557], [5.223, 0.443, 2.916], [9.924, 2.277, 8.387], [7.065, 6.323, 1.611], [1.716, 7.617, 6.062], [10.088, 9.556, 5.873], [5.902, 0.556, 8.504], [8.549, 4.364, 2.417], [5.685, 9.892, 6.211], [7.292, 8.581, 10.426], [8.352, 0.239, 4.374], [3.319, 8.124, 2.882], [3.71, 9.987, 9.236], [7.906, 3.002, 4.688], [6.281, 8.206, 8.093], [8.235, 6.236, 4.04], [2.813, 7.595, 8.552], [1.873, 6.724, 1.252], [1.828, 3.805, 8.973], [8.716, 7.247, 8.759], [0.535, 3.806, 6.653], [8.848, 5.897, 6.557], [3.799, 1.972, 8.912], [9.826, 9.182, 0.459], [4.313, 7.561, 6.404], [1.581, 1.634, 7.56], [8.977, 4.698, 9.028], [6.605, 4.797, 5.841], [3.878, 2.607, 2.044], [5.319, 4.49, 0.726], [1.544, 9.714, 7.775], [4.595, 7.001, 0.873], [6.023, 1.882, 6.13], [8.002, 0.241, 6.948], [10.042, 1.349, 1.089], [7.817, 8.957, 2.288]], "Sc": [[0.782, 0.07, 0.696], [7.118, 10.691, 2.938]], "Si": [[2.373, 9.085, 9.041], [8.232, 9.297, 0.787], [0.174, 2.262, 7.07], [8.422, 6.003, 2.445], [8.63, 3.143, 8.817], [6.384, 0.482, 6.949], [8.505, 1.615, 0.791], [7.006, 3.207, 6.055], [2.402, 9.474, 3.031], [2.191, 2.194, 8.988], [7.603, 6.083, 5.516], [5.868, 6.023, 0.565], [4.202, 1.001, 1.827], [7.184, 7.544, 9.228], [3.362, 6.77, 1.918], [7.518, 3.35, 3.145], [4.57, 0.637, 9.432], [5.746, 8.296, 6.583], [4.668, 4.032, 2.159], [9.402, 5.948, 8.083], [9.126, 0.165, 5.755], [1.362, 4.75, 7.724], [2.91, 7.046, 7.02]], "Ti": [[0.384, 7.83, 1.131], [1.173, 9.328, 6.04]]}}, "structure_relaxed_by_dft": {"cubic_cell_side_angstrom": 10.71, "positions_angstrom": {"O": [[1.674, 1.339, 10.188], [8.083, 2.523, 10.202], [0.956, 9.132, 2.344], [6.439, 6.218, 9.778], [7.726, 3.078, 7.48], [2.797, 0.081, 2.042], [0.295, 5.939, 8.129], [4.777, 0.805, 0.314], [5.962, 3.82, 3.137], [9.736, 6.778, 1.84], [2.65, 5.451, 7.062], [1.486, 9.035, 10.401], [6.766, 7.444, 5.735], [7.764, 0.166, 0.684], [10.173, 1.386, 5.931], [3.733, 5.319, 2.623], [7.697, 2.044, 2.171], [2.163, 9.935, 4.555], [5.233, 0.44, 2.893], [9.967, 2.258, 8.42], [7.066, 6.351, 1.616], [1.682, 7.642, 6.084], [10.075, 9.519, 5.893], [5.91, 0.555, 8.524], [8.548, 4.398, 2.389], [5.68, 9.877, 6.247], [7.33, 8.581, 10.431], [8.324, 0.195, 4.42], [3.358, 8.143, 2.886], [3.711, 9.989, 9.218], [7.902, 3.014, 4.658], [6.24, 8.203, 8.136], [8.171, 6.23, 4.05], [2.786, 7.596, 8.565], [1.884, 6.775, 1.284], [1.824, 3.798, 8.943], [8.704, 7.228, 8.729], [0.495, 3.804, 6.656], [8.82, 5.851, 6.553], [3.808, 1.977, 8.874], [9.843, 9.205, 0.474], [4.283, 7.568, 6.422], [1.598, 1.646, 7.523], [8.968, 4.674, 9.02], [6.57, 4.769, 5.851], [3.886, 2.617, 2.025], [5.331, 4.502, 0.733], [1.565, 9.719, 7.761], [4.601, 7.009, 0.863], [6.048, 1.854, 6.129], [8.007, 0.199, 6.994], [10.047, 1.382, 1.04], [7.819, 8.971, 2.299]], "Sc": [[0.798, 0.114, 0.671], [7.143, 10.705, 2.93]], "Si": [[2.373, 9.096, 9.043], [8.252, 9.302, 0.804], [0.175, 2.255, 7.072], [8.413, 6.034, 2.461], [8.652, 3.112, 8.801], [6.394, 0.466, 6.972], [8.507, 1.618, 0.768], [7.012, 3.189, 6.033], [2.425, 9.479, 3.038], [2.207, 2.196, 8.946], [7.565, 6.059, 5.537], [5.877, 6.028, 0.566], [4.207, 1.008, 1.825], [7.195, 7.548, 9.233], [3.388, 6.789, 1.927], [7.53, 3.373, 3.118], [4.558, 0.646, 9.423], [5.717, 8.286, 6.62], [4.672, 4.036, 2.152], [9.381, 5.918, 8.068], [9.115, 0.129, 5.785], [1.337, 4.746, 7.707], [2.878, 7.055, 7.034]], "Ti": [[0.395, 7.843, 1.144], [1.163, 9.353, 6.04]]}}, "run_times": ["a learned potential's quench at 7 K/ps in LAMMPS, 4 melts to a run, 4 runs (399 to 401 atoms): 4,382 to 4,524 s each on 4 vCPUs (AMD EPYC).", "a learned potential's quench of 6 small cells in LAMMPS (80 atoms): 220 s on 4 vCPUs (AMD EPYC).", "r²SCAN relaxation, 6 runs (80 atoms): 37 to 111 s each on 16 vCPUs (AMD EPYC, Intel Xeon).", "r²SCAN single point, 6 runs (80 atoms): 6 to 10 s each on 16 vCPUs (AMD EPYC, Intel Xeon).", "HSE06 single point, 6 runs (80 atoms): 12 to 37 s each on 16 vCPUs (AMD EPYC, Intel Xeon)."]}